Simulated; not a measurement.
{"series": "Pairs of B on a site of Si with a defect on a site of Si in silicon, at the charge -2", "what_changes": "the partner", "about": "These values are gathered from the members' own records, and the series may have further members that aren't given here. A pair of members is compared in the methods that have both. The methods disagree on it if two put it in opposite orders, each by more than any stated margin, and it's otherwise too close to tell if one is within that margin. Signs are counted likewise. A percentage is null where the mean size is within the margin. Agreement between methods doesn't show that they're right.", "quantities": [{"quantity": "the relaxation volume with the Fermi level tied to the valence band's edge, in Å³", "methods_and_checks": ["Plane-wave PAW DFT, from supercells' stresses, with each method on its own lattice. Against measurements, and as a share of their mean size, HSE06 missed the volumes of 12 dopants in Si, Ge, GaAs and diamond by 20% on average, the pressure shifts of 16 levels in Si, Ge, GaAs and InP by 19%, and the traceless dipoles of 6 defects in Si and diamond by 26%, with every clear sign right. Most of those levels' shifts are largely the band's own. No other host was checked, and so no oxide or nitride."], "members": [{"member": "Al on a site of Si", "note": "In the search this pair lay above its separated parts at every Fermi level, so it isn't bound, and would last only while they can't move.", "HSE06": -12.9, "DD-r²SCAN": -12.8, "r²SCAN": -13.0}, {"member": "Ga on a site of Si", "note": "In the search this pair lay above its separated parts at every Fermi level, so it isn't bound, and would last only while they can't move.", "HSE06": -14.3, "DD-r²SCAN": -14.5, "r²SCAN": -14.8, "HSEsol": -14.6}, {"member": "In on a site of Si", "note": "In the search this pair lay above its separated parts at every Fermi level, so it isn't bound, and would last only while they can't move.", "HSE06": -5.9, "DD-r²SCAN": -5.8, "r²SCAN": -5.9}, {"member": "Zn on a site of Si", "note": "In the search this pair lay above its separated parts at every Fermi level, so it isn't bound, and would last only while they can't move.", "HSE06": -12.8, "DD-r²SCAN": -13.3, "r²SCAN": -13.9}], "agreement": {"margin": 0.7, "all methods": {"on_each_member's_sign": {"agree": 4, "disagree": 0}, "on_each_pair's_order": {"agree": 5, "disagree": 0, "too_close_to_tell": 1}}, "DD-r²SCAN against HSE06": {"on_each_member's_sign": {"agree": 4, "disagree": 0}, "on_each_pair's_order": {"agree": 5, "disagree": 0, "too_close_to_tell": 1}, "mean_difference": -0.125, "mean_absolute_difference_as_percent_of_the_mean_size": 2.0, "mean_absolute_difference_in_changes_between_members_as_percent_of_their_mean_size": 8.3}, "r²SCAN against HSE06": {"on_each_member's_sign": {"agree": 4, "disagree": 0}, "on_each_pair's_order": {"agree": 5, "disagree": 0, "too_close_to_tell": 1}, "mean_difference": -0.425, "mean_absolute_difference_as_percent_of_the_mean_size": 3.7, "mean_absolute_difference_in_changes_between_members_as_percent_of_their_mean_size": 14.6}}}]}